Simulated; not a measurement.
{"formula": "CaLaCu2", "space_group": "P2_1/m", "property": "Bader charges", "method": {"name": "r²SCAN, with Bader's analysis of the density", "program": "our DFT code", "known_error": "In our tests on over 100 crystals, our DFT code's and VASP's mean charges of an element differed by 0.01 e in the median, and by about 0.3 e at most, in perchlorates, where our DFT code's match a calculation with all the electrons."}, "notes": ["A Bader charge is not an oxidation state: in a salt it's usually smaller, and in an alloy it also counts how the atoms share the space.", "Our own script averages the atoms' charges, and gives any maximum of the density on a bond between two like atoms of a non-metal or metalloid to those atoms.", "Electrons between the atoms, as in an electride, count as an atom's unless the density has a maximum there."], "caution": "The crystal's structure or ground state is in some doubt; see the notes after the results.", "structure": {"cell": {"a": 5.859, "b": 4.364, "c": 7.666, "beta": 93.96}, "sites": [["Ca", "2e", 0.1314, 0.25, 0.1803], ["La", "2e", 0.3612, 0.25, 0.6843], ["Cu", "2e", 0.6022, 0.25, 0.034], ["Cu", "2e", 0.8891, 0.25, 0.5251]], "relaxed_in": "r²SCAN", "starting_structure": "a guess, made by putting other elements into another crystal's structure, and relaxing or resizing it with learned potentials"}, "values": {"mean_charges_e": {"Ca": 1.31, "La": 1.11, "Cu": -1.21}, "mean_basin_volumes_Å3": {"Ca": 16.1, "La": 27.3, "Cu": 27.2}}, "ground_state": {"method": "r²SCAN", "program": "our DFT code", "energy_above_hull_meV_per_atom": 4, "magnetic_order": "none"}, "notes_on_the_results": {"notes": ["The remaining notes are on the crystal's structure and ground state.", "Learned potentials relaxed some other structures of this formula and put them higher, and DFT didn't calculate them, so one may still be lower."]}, "run_times": {"this_property": ["Our DFT code, r²SCAN single point with Bader charges (8 atoms, 480 k-points): 17 s on 16 vCPUs (AMD EPYC)."]}}